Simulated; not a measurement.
{"film": "amorphous Ga–Zn oxide (Ga:Zn = 2:1)", "defect": "one added O", "series": "Added O atoms in amorphous Ga–Zn oxide (Ga:Zn = 2:1), from site to site", "method": "Plane-wave PAW DFT in our DFT code, at the one k-point (¼, ¼, ¼) and at the film's own fixed lattice. r²SCAN found the structures, with the middle of a smooth cutoff at 330 eV in the searches and then at 540 eV. HSE06, DD-PBE0 and HISS are single points at those structures, at 510 eV. DD-PBE0 has 1/ε∞ = 0.313 of exact exchange, by the film's calculated ε∞, and HISS is a double range-separated hybrid. An even number of electrons was relaxed without spin, and then tested for a lower magnetic state in r²SCAN, but in the hybrids only at a peroxide's saddles with a narrow gap. \"HSE06, relaxed\" is no single point, but has each structure converged again in HSE06. At each charge DFT relaxed starting structures about the site. Where a first round of those gave a form of the wanted sort, with an even number of electrons, a learned potential proposed more. The lowest form of that sort was taken, which needn't be the lowest in the cell. Where hops were searched, it then settled, step by step, into any lower minimum that it reaches with its charge kept, either over less than 0.2 eV or, if that minimum is no hop away, by a way no higher than its lowest hop. The film wasn't annealed about it. At −2 the added O is an oxide ion like the rest, and is taken to be the one that is left over when all O are matched to the perfect film's sites by the least movement. At 0 two O are bonded, as a peroxide. The first starts lay within about 3.5 Å of the chosen O, and were followed wherever they relaxed to. The charge −1, which has one hole within 4.2 Å of the added O, was searched from their forms. A single hole counts as trapped if two atoms have at least 0.45 of its spin in r²SCAN, by Hirshfeld's moments. r²SCAN tends to spread a hole, and to distort the film too little about it. It may find none where a hybrid would, and the hybrids' single points may bind one too weakly. That, or a missed form, would make the correlation energy U too low. So a hole was also relaxed in HSE06 directly, with the metals pushed back from one O near the defect, and the spin set there. It began from r²SCAN's lowest minimum, or from the form with no hole, and r²SCAN's starts may include its result. In \"HSE06, relaxed\", levels and comparisons between sites take the lower of the two forms, unless that hole went over 4.2 Å away. Where it's over 0.1 eV the lower, those comparisons leave out the other methods' values that involve this charge, as a film's means always do. They leave out those values in every method where HSE06's hole didn't stay at the defect, and r²SCAN's lies over 0.2 eV above one that spread or went elsewhere. A hop moves the defect by over 1.5 Å, or changes which anions are bonded to each other. It keeps its charge all the way, and in r²SCAN has a barrier back of at least 0.15 eV. Ways on which the charge leaves for a band weren't aimed at, and don't count. An oxide ion often moves by pushing on the next, so any O within 3 Å of it may make that move. But where the spare's own place moves no more than 1.5 Å, it's called a rearrangement, and isn't ranked among the ion's hops. A peroxide's paths were searched without spin, so a lower one on which its two holes part would be missed. A hop's barrier is r²SCAN's highest saddle over the start, with no zero-point energy or correction for images. Where it has several, those within 0.1 eV of that one were tested too, and some lower ones, as where its prefactor is large. So was every saddle at which a peroxide's bond is over 1.6 Å long, or shared with a third O, as the hybrids raise those. Its rate adds the waiting time over any of them that lengthens the wait by a quarter or more in some method. An untested one may still be the slowest. A rate is along that one way, and counts no time in any minimum but the start. A hop's end may fall further. A single hop may be undone, so these aren't the activation energies of diffusion. Climbing-image nudged elastic bands (NEBs) ran towards the likeliest neighbouring minima. A saddle was sought at each hump, and any that converged was relaxed down both sides, until saddles, or NEBs with no hump, joined the two ends, or a few rounds had run. The lowest hops found are given, with each sort of end in turn. Rates are from harmonic transition-state theory with quantum modes and no thermal expansion, times Skodje and Truhlar's tunnelling factor for a parabolic barrier. A prefactor is one saddle's rate divided by exp(−barrier/kT), so it includes the zero-point energy, which the barrier leaves out. Every method's rate has r²SCAN's prefactor, in which any other mode within 15 cm⁻¹ of zero counts as 15. The modes are the whole cell's, at the lower cutoff. Structures and charges are r²SCAN's. A way that was still unjoined after a few rounds of NEBs was dropped, unless those put it under every joined hop, in which case more were run. In, Ga and Zn count as bonded to O, F or N within 2.65, 2.35 and 2.5 Å, and to Cl within 0.35 more. Two anions are bonded within 2.1 Å, or 2.3 with Cl. A metal's count of O leaves out an added O₂. Its bond to O is broken or made if it passes that length by 0.15 Å on both sides.", "film's_making": "The film is modelled by 8 cubic, periodic and stoichiometric cells of 168 atoms, with no surface and no hydrogen of their own. A learned potential cooled each from a melt, at 10 K/ps from 1,900 to 700 K, at no pressure. r²SCAN relaxed the cells to zero pressure, though a cube keeps a shear stress of about 1 GPa, and aged them: it put a vacancy (neutral, and +2) or a proton at each O, or a hydride beside each metal atom, relaxed, undid that and relaxed again, and kept any form that was over 0.04 eV lower with no O–O or metal–metal bond. A wider search can still find lower ones. A sputtered or ALD film isn't made so, and its structure may differ.", "known_errors": "At 14 sites of seven such defects in two compositions, r²SCAN's search was repeated with about twice the starts and paths. Two, of F and Cl in an O's place, found lower starts and hadn't ended. Of the others' 14 lowest barriers, eight stayed within 0.05 eV, and six fell, by 3 to 23%, so a lower hop is often missed. Converged again in cells four times as large, in r²SCAN at the lower cutoff, 13 barriers moved by 0.06 eV (root mean square; 4% of their mean), and one of them by about 20%. Another, which moves 26 atoms, didn't converge there. At the same structures, 94 r²SCAN barriers, none of them O₂'s, differed in VASP by 0.05 eV (root mean square; 4% of their mean), and the oxide ion's by 9%. Against the RPA at the same structures, 131 barriers of F, Cl, N₂ and the oxide ion differed by 8% in r²SCAN, 4% in HSE06, 5% in DD-PBE0 and 14% in HISS (root mean squares, over their mean of 1.3 eV). But 31 of a peroxide were on average 5% under the RPA's in r²SCAN, and 28% over it in HSE06, 33% in DD-PBE0 and 55% in HISS. These defects' prefactors weren't tested, and nor was the harmonic approximation.", "lab_check": "We know of no measured barrier or rate that is surely this defect's, so these values are unchecked.", "cell": {"atoms": "Ga48 Zn24 O96", "side_Å": 12.94, "film's_density_g/cm³": 5.08}, "site": "cell 8, site 148, an O that was chosen at random, apart from its cell's others", "charges": [{"charge": "−2", "start": {"it_is": "an oxide ion", "its_anions": [{"atom": "O", "its_metals_(and_how_many_O_each_has)": "Ga at 1.90 Å (4 O), Ga at 1.97 Å (5 O), Zn at 2.00 Å (4 O), Zn at 2.37 Å (5 O)", "Bader_charge_e": -1.32}]}, "other_charges'_lowest_forms,_with_electrons_at_the_conduction_edge": {"0": {"away_Å": 1.8, "over_this_start,_with_that_move_but_no_barrier_eV": {"r²SCAN": 2.96, "HSE06": 3.41, "DD-PBE0": 4.52, "HISS": 4.13, "HSE06, relaxed": 3.44}}, "−1": {"away_Å": 3.1, "over_this_start,_with_that_move_but_no_barrier_eV": {"r²SCAN": 1.85, "HSE06": 2.2, "DD-PBE0": 2.71, "HISS": 2.43, "HSE06, relaxed": 2.19}}}, "search": "22 relaxations at neighbouring places, 21 NEBs and 23 saddles, some of which may be the same", "hops": [{"hop": "the spare oxide ion moves on", "the_spare's_place_moves,_whichever_O_takes_it,_by_Å": 3.73, "saddles_on_the_way": 1, "film's_change": {"furthest_move": "O by 1.57 Å", "move_over_0.5_Å": "8 O, 2 Ga and 1 Zn", "bonds_broken": "4 Ga–O and 3 Zn–O", "bonds_made": "7 Ga–O"}, "saddle": {"its_unstable_mode_moves_most": "O", "moving_O's_metals": "Ga at 1.86 Å (5 O), Ga at 1.87 Å (5 O)", "atoms_within_3.5_Å_of_the_moving_O_xyz": "O 0.00 0.00 0.00; Ga -1.07 1.53 -0.06; Ga -1.34 -1.28 0.24; O -2.40 0.20 0.78; O -0.04 -2.31 1.24; O 0.12 2.16 -1.50; Ga 0.97 -1.12 2.24; O -1.22 -2.33 -1.41; Ga -0.24 0.95 -2.86; O -0.44 2.77 1.28; O 0.25 0.24 3.19; O -1.96 0.23 -2.55; Ga 1.94 2.30 -1.43; O 2.79 -0.66 1.92", "imaginary_wavenumber_cm⁻¹": 89}, "end": {"it_is": "an oxide ion", "its_anions": [{"atom": "O", "its_metals_(and_how_many_O_each_has)": "Ga at 1.93 Å (5 O), Ga at 1.94 Å (5 O), Ga at 2.00 Å (5 O)", "Bader_charge_e": -1.33}]}, "end_over_the_start_eV": {"r²SCAN": 1.13, "HSE06": 1.17, "DD-PBE0": 1.23, "HISS": 1.27, "HSE06, relaxed": 1.17}, "barrier_eV": {"r²SCAN": 1.31, "HSE06": 1.38, "DD-PBE0": 1.44, "HISS": 1.48, "HSE06, relaxed": 1.38}, "barrier's_range_across_methods": {"eV": 0.17, "percent_of_their_mean": 12}, "zero-point_change_eV": -0.02, "rates": {"100 °C": {"prefactor_THz": 310.0, "log10_of_the_rate_per_second": {"r²SCAN": -3.3, "HSE06": -4.1, "DD-PBE0": -4.9, "HISS": -5.5, "HSE06, relaxed": -4.1}, "range_in_decades": 2.3}, "250 °C": {"prefactor_THz": 320.0, "log10_of_the_rate_per_second": {"r²SCAN": 1.8, "HSE06": 1.2, "DD-PBE0": 0.7, "HISS": 0.2, "HSE06, relaxed": 1.2}, "range_in_decades": 1.6}, "400 °C": {"prefactor_THz": 320.0, "log10_of_the_rate_per_second": {"r²SCAN": 4.7, "HSE06": 4.2, "DD-PBE0": 3.8, "HISS": 3.4, "HSE06, relaxed": 4.2}, "range_in_decades": 1.3}}}, {"hop": "the spare oxide ion moves on", "the_spare's_place_moves,_whichever_O_takes_it,_by_Å": 3.8, "saddles_on_the_way": 4, "film's_change": {"furthest_move": "O by 2.03 Å", "move_over_0.5_Å": "11 O and 4 Ga", "bonds_broken": "8 Ga–O and 3 Zn–O", "bonds_made": "9 Ga–O and 1 Zn–O"}, "saddle": {"its_unstable_mode_moves_most": "Ga", "moving_O's_metals": "Ga at 1.76 Å (4 O), Zn at 1.86 Å (4 O)", "atoms_within_3.5_Å_of_the_moving_O_xyz": "O 0.00 0.00 0.00; Ga -1.52 -0.53 0.72; Zn 1.73 0.64 0.17; Ga -0.04 1.65 -2.11; O 1.71 1.45 -1.64; O -2.83 -0.39 -0.60; O -2.39 0.94 1.64; O 0.67 -1.95 -2.38; O -1.22 2.66 -1.28; O 3.08 -0.72 -0.42; O -1.66 -1.86 2.06; O 2.16 1.65 1.76; O -1.07 0.58 -3.16; Ga 2.40 -1.38 -2.07", "imaginary_wavenumber_cm⁻¹": 120}, "end": {"it_is": "an oxide ion", "its_anions": [{"atom": "O", "its_metals_(and_how_many_O_each_has)": "Ga at 1.83 Å (4 O), Ga at 1.92 Å (5 O), Ga at 1.96 Å (5 O)", "Bader_charge_e": -1.31}]}, "end_over_the_start_eV": {"r²SCAN": 1.02, "HSE06": 0.99, "DD-PBE0": 1.0, "HISS": 0.98, "HSE06, relaxed": 0.98}, "barrier_eV": {"r²SCAN": 1.46, "HSE06": 1.42, "DD-PBE0": 1.38, "HISS": 1.28, "HSE06, relaxed": 1.42}, "barrier's_range_across_methods": {"eV": 0.18, "percent_of_their_mean": 13}, "zero-point_change_eV": 0.06, "other_saddles_that_slow_it": [{"over_r²SCAN's_highest_eV": {"r²SCAN": -0.06, "HSE06": -0.05, "DD-PBE0": 0.01, "HISS": 0.11}, "imaginary_wavenumber_cm⁻¹": 152, "zero-point_change_eV": 0.03, "prefactor_THz": {"100 °C": 8.2, "250 °C": 10.0, "400 °C": 12.0}}], "rates": {"100 °C": {"prefactor_THz": 9.9, "log10_of_the_rate_per_second": {"r²SCAN": -6.7, "HSE06": -6.3, "DD-PBE0": -6.0, "HISS": -5.9, "HSE06, relaxed": -6.3}, "range_in_decades": 0.9}, "250 °C": {"prefactor_THz": 15.0, "log10_of_the_rate_per_second": {"r²SCAN": -1.0, "HSE06": -0.7, "DD-PBE0": -0.5, "HISS": -0.4, "HSE06, relaxed": -0.7}, "range_in_decades": 0.6}, "400 °C": {"prefactor_THz": 19.0, "log10_of_the_rate_per_second": {"r²SCAN": 2.2, "HSE06": 2.4, "DD-PBE0": 2.5, "HISS": 2.6, "HSE06, relaxed": 2.4}, "range_in_decades": 0.5}}, "notes": ["Its rates count the other saddle given too, while the barrier and the prefactor beside them are those of r²SCAN's highest alone. A height over it is from single points at both saddles, as the search left them, with spin tested only at a narrow gap. Relaxed HSE06 takes HSE06's.", "Much of the cell rearranges on the way, so its barrier and prefactor may depend strongly on the cell's size."]}], "barriers_of_the_other_hops_that_were_found,_in_r²SCAN_at_the_lower_cutoff_eV": [1.54, 1.66, 1.67, 1.69]}, {"charge": "0", "start": {"it_is": "a peroxide ion", "bonds": ["O–O at 1.503 Å"], "its_anions": [{"atom": "O", "its_metals_(and_how_many_O_each_has)": "Ga at 1.89 Å (4 O), Zn at 2.10 Å (5 O)", "Bader_charge_e": -0.7}, {"atom": "O", "its_metals_(and_how_many_O_each_has)": "Ga at 1.95 Å (4 O), Zn at 2.16 Å (4 O), Zn at 2.22 Å (5 O)", "Bader_charge_e": -0.72}]}, "other_charges'_lowest_forms,_with_electrons_at_the_conduction_edge": {"−1": {"away_Å": 1.3, "over_this_start,_with_that_move_but_no_barrier_eV": {"r²SCAN": -1.1, "HSE06": -1.22, "DD-PBE0": -1.81, "HISS": -1.69, "HSE06, relaxed": -1.25}}, "−2": {"away_Å": 1.8, "over_this_start,_with_that_move_but_no_barrier_eV": {"r²SCAN": -2.96, "HSE06": -3.41, "DD-PBE0": -4.52, "HISS": -4.13, "HSE06, relaxed": -3.44}}}, "search": "36 relaxations at neighbouring places, 16 NEBs and 20 saddles, some of which may be the same", "hops": [{"hop": "the O–O bond passes to another pair of O", "saddles_on_the_way": 1, "film's_change": {"furthest_move": "O by 1.22 Å", "move_over_0.5_Å": "2 O", "bonds_broken": "1 Ga–O and 1 Zn–O", "bonds_made": "1 Ga–O"}, "saddle": {"its_unstable_mode_moves_most": "O", "bonds": ["O–O at 2.079 Å", "O–O at 1.867 Å"], "its_anions": [{"atom": "O", "its_metals_(and_how_many_O_each_has)": "Ga at 1.89 Å (4 O), Ga at 2.12 Å (5 O), Ga at 2.20 Å (5 O)", "Bader_charge_e": -1.1}, {"atom": "O", "its_metals_(and_how_many_O_each_has)": "Ga at 1.89 Å (4 O), Zn at 2.03 Å (5 O), Ga at 2.04 Å (5 O)", "Bader_charge_e": -0.99}, {"atom": "O", "its_metals_(and_how_many_O_each_has)": "Ga at 2.03 Å (5 O), Zn at 2.05 Å (4 O), Zn at 2.39 Å (5 O)", "Bader_charge_e": -0.69}], "moving_O's_metals": "Ga at 2.03 Å (5 O), Zn at 2.05 Å (4 O), Zn at 2.39 Å (5 O)", "atoms_within_3.5_Å_of_the_moving_O_xyz": "O 0.00 0.00 0.00; O 1.76 0.51 0.36; Ga 1.40 -1.46 0.00; Zn -0.20 1.32 -1.55; O -1.84 -0.96 -0.04; Zn 0.80 0.68 2.15; O 0.00 -2.70 0.33; O -0.89 -0.50 2.67; Ga -1.18 -2.05 1.64; Ga -2.85 0.59 -0.43; O 1.76 -1.70 -1.76; Ga -1.00 -2.57 -1.28; O -2.42 1.73 0.97; O 0.02 3.06 -0.67; O 1.54 1.39 -2.35; O -2.11 1.48 -1.92; O 0.10 2.44 2.12; Ga 2.75 1.45 -0.95; O -0.74 -1.54 -2.80; Ga -1.14 3.13 0.75", "imaginary_wavenumber_cm⁻¹": 284}, "end": {"it_is": "a peroxide ion", "bonds": ["O–O at 1.502 Å"], "its_anions": [{"atom": "O", "its_metals_(and_how_many_O_each_has)": "Ga at 1.93 Å (4 O), Ga at 2.26 Å (5 O)", "Bader_charge_e": -0.75}, {"atom": "O", "its_metals_(and_how_many_O_each_has)": "Zn at 2.00 Å (4 O), Ga at 2.16 Å (5 O)", "Bader_charge_e": -0.7}]}, "end_over_the_start_eV": {"r²SCAN": -0.13, "HSE06": -0.12, "DD-PBE0": -0.13, "HISS": -0.13, "HSE06, relaxed": -0.13}, "barrier_eV": {"r²SCAN": 0.65, "HSE06": 1.08, "DD-PBE0": 1.23, "HISS": 1.44, "HSE06, relaxed": 1.07}, "barrier's_range_across_methods": {"eV": 0.78, "percent_of_their_mean": 71}, "zero-point_change_eV": -0.04, "rates": {"100 °C": {"prefactor_THz": 12.0, "log10_of_the_rate_per_second": {"r²SCAN": 4.2, "HSE06": -1.4, "DD-PBE0": -3.5, "HISS": -6.3, "HSE06, relaxed": -1.4}, "range_in_decades": 10.5}, "250 °C": {"prefactor_THz": 9.6, "log10_of_the_rate_per_second": {"r²SCAN": 6.7, "HSE06": 2.6, "DD-PBE0": 1.2, "HISS": -0.8, "HSE06, relaxed": 2.6}, "range_in_decades": 7.5}, "400 °C": {"prefactor_THz": 8.7, "log10_of_the_rate_per_second": {"r²SCAN": 8.0, "HSE06": 4.9, "DD-PBE0": 3.8, "HISS": 2.2, "HSE06, relaxed": 4.9}, "range_in_decades": 5.8}}}], "barriers_of_the_other_hops_that_were_found,_in_r²SCAN_at_the_lower_cutoff_eV": [1.41, 1.46, 1.71, 1.91, 1.97], "notes": ["r²SCAN's search also met a minimum 0.14 eV under the start, with the defect 2.7 Å away and 2 of the atoms moved by over 0.5 Å.", "In r²SCAN, HSE06, DD-PBE0, HISS and relaxed HSE06, another charge's lowest form lies under the top of every hop that was found, so it may sooner change its charge in a film that has free electrons. Doing so in place may take more."]}], "note_on_the_runs": "A run of rough relaxations has up to four, with the time of all and the steps of the longest.", "run_times": ["rough r²SCAN relaxations of a search, in our DFT code, 15 runs (169 atoms): 351 to 893 s each on 4 vCPUs (AMD EPYC, AMD EPYC 9755, Intel Xeon).", "rough r²SCAN bands, with their saddles and descents, in our DFT code, 37 runs (169 atoms): 326 to 3,013 s each on 4 vCPUs (AMD EPYC, AMD EPYC 9755, Intel Xeon).", "r²SCAN saddle search and single point, in our DFT code, 3 runs (169 atoms): 236 to 454 s each on 8 vCPUs (AMD EPYC, Intel Xeon).", "single points in HSE06, DD-PBE0, HISS, with the search for lower states, in our DFT code, 6 runs (169 atoms): 673 to 1,443 s each on 16 vCPUs (AMD EPYC, Intel Xeon).", "HSE06 saddle search and single point, in our DFT code, 3 runs (169 atoms): 594 to 871 s each on 16 vCPUs (AMD EPYC).", "r²SCAN relaxation and single point, in our DFT code, 3 runs (169 atoms): 180 to 374 s each on 8 vCPUs (AMD EPYC, Intel Xeon).", "HSE06 relaxation and single point, in our DFT code, 3 runs (169 atoms): 375 to 600 s each on 16 vCPUs (AMD EPYC, Intel Xeon 6975P-C).", "the whole cell's rough r²SCAN force constants, by finite differences, in our DFT code, 5 runs (169 atoms): 10,657 to 17,221 s each on 4 vCPUs (AMD EPYC, Intel Xeon).", "the whole cell's rough r²SCAN force constants, by finite differences, in our DFT code (169 atoms): 187 s on one H100.", "single points in r²SCAN, HSE06, DD-PBE0, HISS, with the search for lower states, in our DFT code, 2 runs (169 atoms): 48 to 58 s each on one H100."]}